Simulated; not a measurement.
{"series": "Adsorption of H2 on rutile TiO₂(110)", "what_changes": "how the surface is ended", "about": "These values are gathered from the members' own records, and the series may have further members that aren't given here. A pair of members is compared in the methods that have both. The methods disagree on it if two put it in opposite orders, each by more than any stated margin, and it's otherwise too close to tell if one is within that margin. Signs are counted likewise. A percentage is null where the mean size is within the margin. Agreement between methods doesn't show that they're right.", "quantities": [{"quantity": "adsorption energy, in eV", "methods_and_checks": ["Plane-wave PAW DFT, with one adsorbate in a periodic slab's cell. A learned potential proposed the poses, r²SCAN+rVV10 relaxed the best, and the other functionals took its lowest structure, which they relaxed again on metals and left as it was elsewhere, so another form may be lower in them. Each value is for the lowest structure found in which the adsorbate stays whole, counted from the clean slab and the free adsorbate, and is negative for binding. A member that reacted in every start, or in effect in its lowest structure, is missing. Reactions weren't searched for and no barrier was calculated, so a member with no remark on a lower product may be only metastable too. Members can also differ in their cell, as each one's coverage shows, and unlike surfaces in their slab's thickness and in how fully they're ended."], "members": [{"member": "bare rutile TiO₂(110)", "note": "0.9 per nm²; H partly bonded to the surface's Ti at 2.44 Å", "r²SCAN+rVV10": -0.2, "rev-vdW-DF2": -0.15, "RPBE-D3": -0.16, "HSE06-D3": -0.21, "ωB97M-V": -0.2}, {"member": "chlorinated rutile TiO₂(110), with 2.6 terminal Cl and 2.6 bridging Cl per nm²", "note": "0.9 per nm²; H partly bonded to the surface's Ti at 2.40 Å; its class is unchecked against measurements", "r²SCAN+rVV10": -0.21, "rev-vdW-DF2": -0.16, "RPBE-D3": -0.17, "HSE06-D3": -0.23, "ωB97M-V": -0.23}, {"member": "fluorinated rutile TiO₂(110), with 5.2 terminal F and 5.2 bridging F per nm²", "note": "0.9 per nm²; no bond to the surface; counted from a metastable form of the clean slab; its class is unchecked against measurements", "r²SCAN+rVV10": -0.06, "rev-vdW-DF2": -0.05, "RPBE-D3": -0.08, "HSE06-D3": -0.08, "ωB97M-V": -0.07}], "agreement": {"margin": 0.05, "all methods": {"on_each_member's_sign": {"agree": 2, "disagree": 0, "too_close_to_tell": 1}, "on_each_pair's_order": {"agree": 2, "disagree": 0, "too_close_to_tell": 1}}, "rev-vdW-DF2 against r²SCAN+rVV10": {"on_each_member's_sign": {"agree": 2, "disagree": 0, "too_close_to_tell": 1}, "on_each_pair's_order": {"agree": 2, "disagree": 0, "too_close_to_tell": 1}, "mean_difference": 0.0367, "mean_absolute_difference_as_percent_of_the_mean_size": 23.4, "mean_absolute_difference_in_changes_between_members_as_percent_of_their_mean_size": 26.7}, "RPBE-D3 against r²SCAN+rVV10": {"on_each_member's_sign": {"agree": 3, "disagree": 0}, "on_each_pair's_order": {"agree": 2, "disagree": 0, "too_close_to_tell": 1}, "mean_difference": 0.02, "mean_absolute_difference_as_percent_of_the_mean_size": 21.3, "mean_absolute_difference_in_changes_between_members_as_percent_of_their_mean_size": 40.0}, "HSE06-D3 against r²SCAN+rVV10": {"on_each_member's_sign": {"agree": 3, "disagree": 0}, "on_each_pair's_order": {"agree": 2, "disagree": 0, "too_close_to_tell": 1}, "mean_difference": -0.0167, "mean_absolute_difference_as_percent_of_the_mean_size": 10.6, "mean_absolute_difference_in_changes_between_members_as_percent_of_their_mean_size": 6.7}, "ωB97M-V against r²SCAN+rVV10": {"on_each_member's_sign": {"agree": 3, "disagree": 0}, "on_each_pair's_order": {"agree": 2, "disagree": 0, "too_close_to_tell": 1}, "mean_difference": -0.01, "mean_absolute_difference_as_percent_of_the_mean_size": 6.4, "mean_absolute_difference_in_changes_between_members_as_percent_of_their_mean_size": 13.3}}}]}